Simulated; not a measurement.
{"formula": "LaNiAuGe2", "space_group": "P4/nmm", "property": "orbital make-up of the electronic states", "method": {"name": "r²SCAN, with Löwdin's projections of the states", "program": "our DFT code", "known_error": "In our tests on 61 crystals, our DFT code and VASP agreed within 0.05 eV on a centre and 1 point on a share nine times in ten, but another choice of orbitals often changes a share by 10 to 60% of itself, and typically moves a centre by 0.1 eV, or by 0.3 for an early metal's d and 0.7 for a metal's p."}, "notes": ["Our DFT code projects the states on free atoms' orbitals, made orthogonal by Löwdin's method, and our own script averages over energy, so counts and shares are approximate.", "A shell's centre is the mean energy of the middle 80% of its filled states, over all its element's atoms, and its marks are the means around their 10% and 90% points. Its count includes its share of the bonds, so a formally empty shell has one too.", "Energies are from the Fermi level, and states are counted down to −12 eV, or −17 for La 5d, Ge 4s and Ge 4p. A shell may have gaps between its marks, so its centre is a mean and needn't be a level. Weight in a distant band can pull a mark far out, and the centre too.", "Densities of states are of both spins, and are converged to about 5%, except beside narrow peaks and in dips. Those at the Fermi level are averaged over about 0.1 eV, so beside a steep edge they take in its tail.", "The rest of the states lies in shells that aren't named, such as most elements' outer s, or in no orbital, as between the atoms. Most metals' empty p shells aren't projected on, so their neighbours' counts and shares take in part of that weight.", "The d shell of La is wide enough to take in part of the neighbours' states, so its weight in the filled states and at the Fermi level can be too high.", "The f shell of La is empty in the free atom, so its count is mixed in from other states, and its weight in the filled states and at the Fermi level depends much on the projection.", "These states are calculated without spin–orbit coupling, which would split Au 5d."], "structure": {"origin_choice": 2, "cell": {"a": 4.325, "c": 10.013}, "sites": [["La", "2c", 0.25, 0.25, 0.2617], ["Ni", "2c", 0.25, 0.25, 0.6087], ["Au", "2a", 0.75, 0.25, 0], ["Ge", "2b", 0.75, 0.25, 0.5], ["Ge", "2c", 0.25, 0.25, 0.8432]], "relaxed_in": "r²SCAN", "starting_structure": "a guess, made by putting other elements into another crystal's structure, and relaxing or resizing it with learned potentials"}, "values": {"filled_shells": {"La 5d": {"electrons_per_atom": 2.3, "centre_eV": -2.82, "lower_mark_eV": -8.4, "upper_mark_eV": -0.5}, "La 4f": {"electrons_per_atom": 0.2, "centre_eV": -1.96, "lower_mark_eV": -5.7, "upper_mark_eV": -0.2}, "Ni 3d": {"electrons_per_atom": 8.8, "centre_eV": -2.19, "lower_mark_eV": -3.5, "upper_mark_eV": -1.1}, "Au 5d": {"electrons_per_atom": 9.6, "centre_eV": -4.95, "lower_mark_eV": -6.2, "upper_mark_eV": -3.2}, "Ge 4s": {"electrons_per_atom": 1.4, "centre_eV": -8.82, "lower_mark_eV": -10.4, "upper_mark_eV": -3.6}, "Ge 4p": {"electrons_per_atom": 2.9, "centre_eV": -3.18, "lower_mark_eV": -6.5, "upper_mark_eV": -0.7}}, "states_at_the_fermi_level_per_eV_per_atom": 0.36, "mean_states_per_eV_per_atom_in_ranges_from_the_fermi_level": {"−1.5 to 0 eV": 0.65, "−0.3 to 0 eV": 0.39, "0 to 0.3 eV": 0.37, "0 to 1.5 eV": 0.34}, "shares_at_the_fermi_level_percent": {"Ge 4p": 32, "Ni 3d": 23, "La 5d": 22, "Au 5d": 6, "Ge 4s": 5, "La 4f": 5, "the rest": 7}, "states_at_the_fermi_level_per_eV_per_atom_of_its_element": {"La 5d": 0.41, "La 4f": 0.085, "Ni 3d": 0.42, "Au 5d": 0.1, "Ge 4s": 0.046, "Ge 4p": 0.29}}, "ground_state": {"method": "r²SCAN", "program": "our DFT code", "energy_above_hull_meV_per_atom": 0, "magnetic_order": "none"}, "notes_on_the_results": {"notes": ["Within 1.5 eV of the Fermi level the density of states, per eV and atom and averaged over about 0.1 eV, is highest (1.06) at −1.35 eV. Within 1.5 eV of the Fermi level it is lowest (0.26) at +1.15 eV."]}, "run_times": {"this_property": ["Our DFT code, r²SCAN single point with density of states (10 atoms, 256 k-points, 1,575-point k-mesh for the density of states): 21 s on 16 vCPUs (AMD EPYC)."]}}